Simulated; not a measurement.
{"formula": "Rb3OsO5", "space_group": "Cmcm", "property": "orbital make-up of the electronic states", "method": {"name": "r²SCAN, with Löwdin's projections of the states", "program": "our DFT code", "known_error": "In our tests on 61 crystals, our DFT code and VASP agreed within 0.05 eV on a centre and 1 point on a share nine times in ten, but another choice of orbitals often changes a share by 10 to 60% of itself, and typically moves a centre by 0.1 eV, or by 0.3 for an early metal's d and 0.7 for a metal's p."}, "notes": ["Our DFT code projects the states on free atoms' orbitals, made orthogonal by Löwdin's method, and our own script averages over energy, so counts and shares are approximate.", "A shell's centre is the mean energy of the middle 80% of its filled states, over all its element's atoms, and its marks are the means around their 10% and 90% points. Its count includes its share of the bonds, so a formally empty shell has one too.", "What a shell has below the lowest energy that is counted, as in the 2s bands of N, O and F, is left out, so its count can be short.", "Energies are from the valence-band top, and states are counted down to −12 eV, or −17 for Rb 4p. A shell may have gaps between its marks, so its centre is a mean and needn't be a level. Weight in a distant band can pull a mark far out, and the centre too.", "The shares of the highest filled and the lowest empty state are means over any states that are degenerate with them. Those within 0.3 eV can differ, since a flatter band nearby can outweigh that state.", "The rest of the states lies in shells that aren't named, such as most elements' outer s, or in no orbital, as between the atoms. Most metals' empty p shells aren't projected on, so their neighbours' counts and shares take in part of that weight.", "These states are calculated without spin–orbit coupling, which would split Os 5d and Rb 4p.", "The remaining notes are on the crystal's structure and ground state.", "The magnetic orders were compared without spin–orbit coupling, which is strong on Os, and can change which is lowest.", "r²SCAN can choose the wrong magnetic order, or give one to a crystal that really has none."], "caution": "The crystal's structure or ground state is in some doubt; see the notes after the results.", "values": {"filled_shells": {"Rb 4p": {"electrons_per_atom": 6.0, "centre_eV": -11.16, "lower_mark_eV": -11.5, "upper_mark_eV": -10.9}, "Os 5d": {"electrons_per_atom": 4.9, "centre_eV": -6.75, "lower_mark_eV": -7.3, "upper_mark_eV": -3.1}, "O 2p": {"electrons_per_atom": 4.9, "centre_eV": -3.86, "lower_mark_eV": -7.0, "upper_mark_eV": -2.0}}, "shares_within_0.3_eV_of_the_valence_band_top_percent": {"O 2p": 54, "Os 5d": 41, "the rest": 5}, "shares_within_0.3_eV_of_the_conduction_band_bottom_percent": {"O 2p": 49, "Os 5d": 44, "the rest": 7}, "shares_of_the_highest_filled_state_percent": {"O 2p": 55, "Os 5d": 40, "the rest": 4}, "shares_of_the_lowest_empty_state_percent": {"Os 5d": 45, "O 2p": 43, "the rest": 12}}, "structure": {"cell": {"a": 9.358, "b": 8.415, "c": 8.68}, "sites": [["Rb", "4c", 0, 0.198, 0.25], ["Rb", "8e", 0.2703, 0, 0], ["Os", "4c", 0, 0.742, 0.25], ["O", "4c", 0, 0.5262, 0.25], ["O", "8f", 0, 0.1617, 0.5679], ["O", "8g", 0.2004, 0.7388, 0.25]], "relaxed_in": "r²SCAN", "starting_structure": "a guess, made by putting other elements into another crystal's structure, and relaxing or resizing it with learned potentials"}, "ground_state": {"method": "r²SCAN", "program": "our DFT code", "energy_above_hull_meV_per_atom": 0, "magnetic_order": "antiferromagnetic"}, "notes_on_the_results": {"notes": ["The highest energy at which Rb 4p holds most of the states is −10.81 eV, and the next band begins 3.30 eV above that.", "The remaining notes are on the crystal's structure and ground state.", "The ground state's band edges weren't searched for again with spin–orbit coupling, so its gap with that may be too wide.", "Without a U, the gap in r²SCAN of a compound with moments on an open d shell can be several times too narrow."]}, "run_times": {"this_property": ["Our DFT code, r²SCAN single point with density of states (36 atoms, 48 k-points, 294-point k-mesh for the density of states, spin-polarised): 4.8 min on 16 vCPUs (Intel Xeon)."]}}